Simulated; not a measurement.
{"material": "amorphous Si₆₉Y₃₁ oxynitride with 29% N", "family": "silicate, aluminate and oxynitride glasses", "design": {"Al": 0, "Mg": 0, "Sr": 0, "La": 0, "Y": 31, "Sc": 0, "Ta": 0, "Ti": 0, "nitrogen": 29}, "nominal_atomic_percent": {"Si": 26.42, "Y": 11.87, "O": 43.81, "N": 17.89}, "method": "One small cell of this glass, which a learned potential quenched from the melt. r²SCAN in the DFT code relaxed the atoms without spin, in a cell whose volume the potential had set, and HSE06 was run on the result. A gap lies between a cell's highest filled and lowest empty levels at Γ, so tail and defect states count. The formation energy is from the elements' crystals and O₂ and N₂ molecules, with no correction. The quench is many orders of magnitude faster than any real melt's, and the glass has no hydrogen or pores, so a deposited film may be denser or lighter. This composition may crystallise, unmix or lose nitrogen when it is really melted.", "check_against_measurements": "None of these values has been checked against measurements.", "atoms_in_the_cell": {"N": 15, "O": 35, "Si": 22, "Y": 9}, "shows_crystalline_order": false, "formation_energy_ev_per_atom": -2.571, "r2scan_gap_ev": 3.749, "hse06_gap_ev": 4.724, "relaxation": {"converged": true, "steps": 12, "energy_change_ev": -0.19, "largest_force_left_ev_per_angstrom": 0.037}, "structure_from_the_learned_potential": {"cubic_cell_side_angstrom": 10.187, "positions_angstrom": {"N": [[1.909, 2.28, 5.24], [6.902, 6.73, 1.478], [6.744, 2.284, 7.975], [0.309, 6.269, 3.922], [10.177, 0.627, 6.093], [5.948, 7.218, 7.238], [3.356, 6.098, 7.655], [3.417, 1.682, 2.856], [4.99, 4.751, 2.123], [6.822, 4.084, 0.13], [9.236, 2.566, 0.387], [0.54, 5.167, 9.189], [4.949, 5.981, 9.774], [7.535, 2.938, 2.494], [5.144, 8.855, 9.465]], "O": [[1.554, 7.738, 6.141], [9.356, 2.814, 4.596], [3.487, 1.594, 7.621], [1.402, 5.805, 1.408], [9.603, 7.262, 0.572], [6.529, 8.352, 4.77], [1.237, 1.688, 8.993], [3.986, 3.825, 4.468], [6.77, 2.473, 5.056], [4.663, 0.691, 5.172], [5.678, 4.54, 7.682], [6.859, 9.865, 7.697], [0.111, 3.363, 7.01], [2.782, 8.874, 8.008], [7.65, 7.873, 9.193], [8.661, 0.019, 3.896], [6.675, 0.942, 0.161], [3.973, 9.258, 3.004], [0.251, 0.334, 0.887], [1.748, 3.901, 3.025], [3.444, 3.09, 9.888], [3.259, 0.482, 10.033], [7.833, 8.979, 1.481], [3.973, 8.184, 5.841], [8.272, 4.66, 8.102], [2.793, 8.294, 0.526], [7.726, 4.918, 4.365], [9.137, 4.985, 1.465], [9.425, 8.204, 5.223], [5.258, 6.097, 4.718], [8.918, 0.616, 8.891], [3.005, 6.1, 3.484], [9.956, 5.962, 6.649], [5.946, 0.605, 2.788], [1.179, 9.643, 3.968]], "Si": [[5.447, 7.468, 5.593], [0.26, 2.312, 5.738], [2.927, 7.537, 6.969], [0.303, 6.921, 5.472], [10.062, 1.36, 9.823], [7.305, 0.954, 8.816], [2.855, 1.799, 9.101], [6.346, 8.434, 8.394], [1.534, 5.535, 3.062], [5.004, 6.015, 8.101], [0.015, 5.746, 0.475], [4.481, 0.531, 3.543], [3.505, 9.077, 9.498], [7.849, 3.339, 4.138], [8.251, 3.642, 1.117], [4.386, 5.234, 3.617], [6.97, 3.84, 8.567], [5.909, 5.467, 0.861], [2.674, 2.858, 3.885], [9.962, 9.765, 4.791], [9.872, 4.759, 7.764], [8.031, 7.653, 0.559]], "Y": [[2.042, 9.87, 1.955], [7.059, 0.281, 5.406], [8.365, 0.839, 1.874], [2.42, 0.212, 6.058], [8.152, 6.773, 3.605], [5.322, 2.523, 1.414], [5.577, 8.802, 1.509], [2.801, 5.235, 9.851], [4.973, 2.777, 6.391]]}}, "structure_relaxed_by_dft": {"cubic_cell_side_angstrom": 10.187, "positions_angstrom": {"N": [[1.895, 2.271, 5.216], [6.891, 6.677, 1.462], [6.795, 2.282, 7.893], [0.354, 6.286, 3.954], [10.177, 0.649, 6.08], [5.902, 7.233, 7.246], [3.346, 6.048, 7.645], [3.424, 1.716, 2.851], [4.962, 4.74, 2.086], [6.84, 4.078, 0.095], [9.268, 2.554, 0.406], [0.513, 5.203, 9.202], [4.923, 5.971, 9.772], [7.532, 2.926, 2.467], [5.228, 8.843, 9.547]], "O": [[1.542, 7.775, 6.193], [9.347, 2.823, 4.6], [3.481, 1.572, 7.598], [1.394, 5.83, 1.408], [9.558, 7.275, 0.68], [6.468, 8.431, 4.788], [1.251, 1.706, 8.995], [3.978, 3.864, 4.473], [6.748, 2.472, 5.006], [4.671, 0.752, 5.176], [5.686, 4.541, 7.681], [6.87, 9.859, 7.716], [0.133, 3.386, 7.017], [2.822, 8.809, 8.093], [7.686, 7.812, 9.165], [8.628, 0.054, 3.921], [6.697, 1.042, 0.112], [3.912, 9.291, 3.129], [0.256, 0.308, 0.873], [1.742, 3.93, 3.046], [3.488, 3.053, 9.86], [3.257, 0.461, 10.019], [7.703, 8.972, 1.444], [3.935, 8.173, 5.847], [8.278, 4.669, 8.077], [3.007, 8.322, 0.67], [7.721, 4.905, 4.344], [9.115, 4.989, 1.49], [9.409, 8.214, 5.227], [5.272, 6.149, 4.66], [8.932, 0.613, 8.894], [3.033, 6.133, 3.443], [9.968, 5.967, 6.64], [5.9, 0.592, 2.718], [1.128, 9.636, 3.959]], "Si": [[5.427, 7.497, 5.589], [0.253, 2.335, 5.738], [2.925, 7.517, 7.005], [0.301, 6.961, 5.498], [10.076, 1.354, 9.825], [7.327, 0.97, 8.79], [2.869, 1.772, 9.085], [6.375, 8.418, 8.411], [1.554, 5.558, 3.061], [4.991, 6.007, 8.104], [10.182, 5.766, 0.496], [4.485, 0.57, 3.546], [3.593, 9.071, 9.543], [7.849, 3.318, 4.108], [8.26, 3.629, 1.095], [4.399, 5.239, 3.594], [6.986, 3.833, 8.53], [5.91, 5.421, 0.825], [2.672, 2.88, 3.879], [9.929, 9.778, 4.793], [9.872, 4.778, 7.759], [7.983, 7.657, 0.553]], "Y": [[2.038, 9.88, 1.979], [7.086, 0.309, 5.463], [8.325, 0.816, 1.835], [2.377, 0.202, 6.037], [8.248, 6.663, 3.481], [5.339, 2.486, 1.37], [5.439, 8.604, 1.633], [2.807, 5.177, 9.869], [4.978, 2.796, 6.37]]}}, "run_times": ["a learned potential's quench at 7 K/ps in LAMMPS, 4 melts to a run, 4 runs (397 to 402 atoms): 4,576 to 4,614 s each on 4 vCPUs (AMD EPYC).", "a learned potential's quench of 6 small cells in LAMMPS (81 atoms): 184 s on 4 vCPUs (AMD EPYC).", "r²SCAN relaxation, 6 runs (81 atoms): 26 to 45 s each on 16 vCPUs (AMD EPYC, Intel Xeon).", "r²SCAN single point, 6 runs (81 atoms): 5 to 21 s each on 16 vCPUs (AMD EPYC, Intel Xeon).", "HSE06 single point, 6 runs (81 atoms): 13 to 42 s each on 16 vCPUs (AMD EPYC, Intel Xeon)."]}